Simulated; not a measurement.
{"reaction": "Al(CH3CH(CH3)O)(CH3)2 + Si(OH)3(Si(OH)3) → Al(Si(OH)3)(CH3)2 + Si(OH)3(OCH(CH3)2)", "site": "Si(OH)3(Si(OH)3) stands for an oxygen vacancy, which is an Si–Si bond. The surface is silica.", "what": "Exchange. It breaks Al–O and Si–Si, and makes Al–Si and Si–O.", "abbreviations": {"CH3CH(CH3)O": "isopropoxide"}, "about": "In area-selective deposition, unwanted growth often starts at a few sites or flaws of the surface that should stay bare. This is one first reaction at such a site, of a precursor, a fragment of one, an inhibitor, a co-reactant or a by-product. The second reactant is a small molecule that stands for one site of a surface, and its other groups only cap the bonds that would go on into the solid. It's free in the gas, so it lacks the solid's stiffness, crowding and neighbouring sites, and a cap that bends round and binds can set a value or a trend. Each molecule is taken as a monomer, though some dimerise, as many of Al's do. The entropies and rates are those of two free molecules, so they don't give a chance of sticking to a surface. The reaction was listed by rule, so the same pair may react faster in another way, and its molecules may never have been made. A complex may be held by a cap, and needn't be the lowest. Formulas show which atoms were joined at the start, and no multiple bonds.", "method": {"program": "PySCF 2.15.1, in Gaussian basis sets with density fitting. Elements beyond Kr have scalar-relativistic core potentials, and lighter ones no relativity.", "search": "The learned potential OrbMol-v2 searched each molecule's shapes, conformers and spins. It sought the path from random guesses with the bonds half made, and by drawing the free molecules together, and followed each saddle down on both sides. Isomers of one complex are taken to interconvert freely.", "structures": "The lowest few forms of each molecule and the lowest path's saddles were relaxed in ωB97X-D3(BJ), in def2-TZVP with def2-SVP on C and H. So were that path's intermediates, and the reactants' complex and the deepest one where the potential binds them by over 34 kJ/mol, in one whole spin. That functional also gave the harmonic vibrations (by finite differences), the dipoles, the Mayer bond orders and the Hirshfeld charges, whose free atoms are spherical, spin-restricted Hartree–Fock ones.", "energies": "Single points on those structures in def2-TZVPD, with no counterpoise correction. ωB97M-V is the main method, and each molecule has the spin that is lowest in it. Open shells are unrestricted, and so is a singlet saddle, pair's complex or molecule with a partly filled d shell, where ωB97X-D3(BJ) finds that lower. Those states were tested for stability only in that functional, from which the others start. The d⁰ molecules of Cr, Ru and Os were tested too, unless a doubt says otherwise, but are taken as open shells only where all four functionals prefer that by 8 kJ/mol or more, since exact exchange favours it. Other singlet molecules are restricted and untested. r²SCAN has no exact exchange, and usually puts barriers too low. Spin–orbit coupling is left out, but for the levels of free O, OH and halogen atoms, which are from separate first-order PBE0 runs in our DFT code.", "CCSD(T)": "On restricted Hartree–Fock orbitals with a frozen core, in def2-TZVPP, plus MP2's change on going to def2-QZVPP. It isn't extrapolated to a complete basis. Transition metals' outer s and p shells, and the d shells of Ga to Br and In to I, are correlated in these valence bases with no counterpoise correction, which overbinds their saddles and complexes (by up to 26 kJ/mol, or 39%, in a few tests in MP2).", "thermal_terms": "Ideal gases at 1 bar, of rigid rotors with unscaled harmonic vibrations, each in one conformer. The entropy of modes under about 100 cm⁻¹ is damped by Grimme's formula. All the methods share these terms.", "rates": "Transition-state theory from the free reactants over each saddle, with Eckart's tunnelling. That is in series with their meeting, as hard spheres 5 Å across, and with the products' parting, by detailed balance with such a meeting (or for a single product, with its falling apart at kT/h). They're forward rates, in the limit of high pressure, with any complex in a steady state. An error of 10 kJ/mol changes one eightfold at 300 °C. The shared entropies' error can be tenfold too, and isn't in the spread."}, "known_errors": ["Against measurements on small molecules, ωB97M-V missed three of our five marks. Its reaction enthalpies are off by 7 kJ/mol on average (8%) in 27 cases with no transition metal, which passed, and by 20 (24%) in 14 with one, which missed. Its 16 rates of abstraction are off threefold on average, which passed. Its 12 other rates are off twentyfold, and their changes between like cases by 106%, which missed. The worst are its only two of transition metals: Ti(NMe2)4 with NH3 is ten million times too slow, for no known reason, and Fe(CO)4 with H2, which changes spin, 20,000 times too fast. Its 20 activation energies are off by 7 kJ/mol (42%), which missed. In that order CCSD(T), which lacks that Ti case, is off by 6%, 16%, elevenfold, eightfold and 21%. Four more cases have no calculated rate. Nearly all the rates are of silanes and germanes, and none is of Mo, W, Ru, Rh or Ir, nor of an exchange between centres, a silylation, an addition to an oxo or a transfer of O.", "In 47 random cases with a rate, most of them small, a separate search from other random starts gave one over ten times higher in 1 (2%), by 300,000 times, and over ten times lower in 2.", "DFT refines only the potential's lowest saddle for a stage, unless that fails. ", "No site's model was checked against a measurement on a surface. So a small difference between two sites may be chance."], "molecules": {"Al(CH3CH(CH3)O)(CH3)2": {"spin": "singlet", "reacting_bonds": ["Al–O 1.70 Å, order 1.14"], "charges_e": ["Al +0.61"], "dipole_D": 0.99, "symmetry_number": 1}, "Si(OH)3(Si(OH)3)": {"spin": "singlet", "reacting_bonds": ["Si–Si 2.32 Å, order 0.88"], "charges_e": ["Si +0.42"], "dipole_D": 0.12, "symmetry_number": 2}, "Al(Si(OH)3)(CH3)2": {"spin": "singlet", "reacting_bonds": ["Al–Si 2.45 Å, order 0.88"], "charges_e": ["Al +0.51"], "dipole_D": 1.31, "symmetry_number": 1}, "Si(OH)3(OCH(CH3)2)": {"spin": "singlet", "reacting_bonds": ["Si–O 1.62 Å, order 1.20"], "charges_e": ["Si +0.56"], "dipole_D": 0.52, "symmetry_number": 1}}, "reaction_enthalpy_at_298_K_kJ_mol": {"ωB97M-V": 22.6, "PW6B95-D3(BJ)": 22.0, "PBE0-D3(BJ)": 21.6, "r²SCAN-D4": 26.1, "CCSD(T)": 20.4, "range": "5.7 kJ/mol, 25% of their mean size", "signs": "agree"}, "of_which_zero_point_kJ_mol": -0.7, "reaction_entropy_at_298_K_J_mol_K": 14.0, "ωB97M-V_reaction_free_energy_at_1_bar_kJ_mol": {"100 °C": 17.5, "200 °C": 16.2, "300 °C": 14.9, "400 °C": 13.7}, "paths": [{"whole_spin": "singlet", "tries": 400, "path": "The lowest found. A lower one may exist.", "stages": [{"imaginary_mode_cm-1": "154i", "enthalpy_over_the_free_reactants_at_298_K_kJ_mol": {"signs": "agree"}, "of_which_zero_point_kJ_mol": 12.2, "entropy_at_298_K_J_mol_K": -249.6, "parting": ["Al–O 1.92 Å, order 0.50", "Si–Si 2.97 Å, order 0.38"], "forming": ["Al–Si 3.18 Å, order 0.06", "Si–O 1.72 Å, order 0.85"], "other_bonds_between_the_two": ["Al–O 1.84 Å, order 0.74"], "charge_on_the_first_reactants_atoms_e": 0.13, "structure_Å": "Al 0.00 0.00 0.00; C 1.75 0.85 0.24; H 2.43 0.27 0.88; H 1.65 1.86 0.68; H 2.25 0.97 -0.73; C -1.30 0.74 -1.25; H -2.29 0.25 -1.16; H -1.45 1.80 -0.97; H -1.01 0.74 -2.31; C 1.15 -1.73 -2.55; H 2.18 -1.69 -2.16; H 1.17 -2.23 -3.54; H 0.78 -0.70 -2.70; C 0.25 -2.51 -1.61; H 0.67 -3.51 -1.47; C -1.20 -2.63 -2.03; H -1.79 -3.12 -1.25; H -1.64 -1.64 -2.23; H -1.25 -3.23 -2.96; O 0.32 -1.87 -0.27; O -3.00 -1.57 1.01; H -3.56 -0.81 1.21; Si -1.68 -1.81 2.01; O -2.15 -1.32 3.54; H -1.98 -1.96 4.24; O -0.85 -0.19 1.63; H -0.28 0.02 2.38; Si 0.88 -2.90 0.98; O 2.37 -3.31 0.37; H 2.54 -4.26 0.35; O 0.15 -4.36 1.06; H -0.73 -4.23 1.45; O 1.29 -1.96 2.28; H 2.25 -1.87 2.35"}, {"saddle_between": "an intermediate that of the reacting bonds has only the old Al–O and the new Si–O and the products' complex, by descents on the potential, whose saddle is like this one", "imaginary_mode_cm-1": "131i", "enthalpy_over_the_free_reactants_at_298_K_kJ_mol": {"signs": "agree"}, "of_which_zero_point_kJ_mol": 10.2, "entropy_at_298_K_J_mol_K": -245.1, "parting": ["Al–O 2.01 Å, order 0.39", "Si–Si 3.48 Å, order 0.10"], "forming": ["Al–Si 2.63 Å, order 0.48", "Si–O 1.69 Å, order 0.92"], "other_bonds_between_the_two": ["Al–O 2.00 Å, order 0.48"], "charge_on_the_first_reactants_atoms_e": 0.0, "structure_Å": "Al 0.00 0.00 0.00; C 0.30 1.63 -1.05; H -0.20 1.62 -2.03; H 1.36 1.90 -1.21; H -0.15 2.47 -0.47; C 0.76 -0.27 1.79; H 0.45 0.54 2.48; H 0.43 -1.22 2.23; H 1.86 -0.28 1.79; C 1.82 -0.75 -3.05; H 2.72 -0.74 -3.68; H 1.04 -1.33 -3.57; H 1.48 0.28 -2.92; C 2.16 -1.39 -1.71; H 2.52 -2.42 -1.88; C 3.21 -0.65 -0.90; H 4.14 -0.59 -1.49; H 2.89 0.37 -0.67; H 3.42 -1.18 0.04; O 0.94 -1.53 -0.90; O -3.10 -2.01 0.25; H -4.06 -2.08 0.24; Si -2.43 -0.75 -0.66; O -3.84 -0.09 -1.27; H -3.73 0.60 -1.93; O -1.88 0.33 0.61; H -2.17 0.23 1.52; Si 0.18 -3.04 -0.89; O -0.64 -3.20 -2.28; H -1.22 -2.44 -2.44; O -0.66 -3.18 0.49; H -1.62 -2.99 0.50; O 1.37 -4.15 -0.87; H 1.34 -4.78 -0.15"}], "lowest_complexes_found": [{"what": "the reactants' complex", "enthalpy_over_the_free_reactants_at_298_K_kJ_mol": {"ωB97M-V": -118.9, "PW6B95-D3(BJ)": -117.1, "PBE0-D3(BJ)": -117.3, "r²SCAN-D4": -121.5, "range": "4.4 kJ/mol, 4% of their mean size", "signs": "agree"}, "entropy_at_298_K_J_mol_K": -214.7, "parting": ["Al–O 1.78 Å, order 0.79", "Si–Si 2.32 Å, order 0.88"], "forming": ["Al–Si 3.20 Å, order 0.00", "Si–O 3.04 Å, order 0.03"], "other_bonds_between_the_two": ["Al–O 1.93 Å, order 0.52"], "charge_on_the_first_reactants_atoms_e": -0.14}, {"what": "an intermediate that of the reacting bonds has only the old Al–O and the new Si–O", "enthalpy_over_the_free_reactants_at_298_K_kJ_mol": {"ωB97M-V": -87.5, "PW6B95-D3(BJ)": -78.7, "PBE0-D3(BJ)": -70.0, "r²SCAN-D4": -72.9, "range": "17.5 kJ/mol, 23% of their mean size", "signs": "agree"}, "entropy_at_298_K_J_mol_K": -232.1, "parting": ["Al–O 1.92 Å, order 0.51", "Si–Si 3.65 Å, order 0.00"], "forming": ["Al–Si 3.35 Å, order 0.02", "Si–O 1.71 Å, order 0.87"], "other_bonds_between_the_two": ["Al–O 1.82 Å, order 0.77"], "charge_on_the_first_reactants_atoms_e": 0.12}]}], "rates": {"°C": [100, 200, 300, 400], "log10_rate_constant_cm3_per_molecule_and_s": {"ωB97M-V": [-13.6, -14.5, -15.1, -15.5], "PW6B95-D3(BJ)": [-13.9, -14.8, -15.3, -15.7], "PBE0-D3(BJ)": [-15.4, -16.0, -16.3, -16.6], "r²SCAN-D4": [-15.2, -15.8, -16.2, -16.4], "range": [1.8, 1.5, 1.2, 1.1]}, "ωB97M-V_log10_chance_per_collision": [-4.1, -5.0, -5.6, -6.0], "ωB97M-V_limited_at_300_°C_by": "a saddle", "ωB97M-V_tunnelling_factor_at_the_highest_saddle": [1.0, 1.0, 1.0, 1.0]}, "doubts": ["Some of these results are doubtful; see the notes after them."], "notes_on_the_results": {"doubts": ["The pair has a bound form at -119 kJ/mol in ωB97M-V, far under both the free reactants and the products. Unless only a cap holds that, the molecule may stay on the site instead, or react in another way.", "The highest saddle is also held by another of the model's groups (Al–O 2.00 Å, order 0.48). Unless that is a neighbouring group of the site itself, a surface may not offer it, so the saddle may lie too low.", "Its highest saddle lies below the free reactants in electronic energy, where transition-state theory overstates the rate. No barrier was sought on the way into the complex before it."]}, "run_times": ["search over shapes, conformers and spins, with the learned potential OrbMol-v2, 4 runs (14 to 20 atoms): 56 to 71 s each on 4 vCPUs (AMD EPYC).", "ωB97X-D3(BJ) relaxations and vibrations, and single points in four functionals, in PySCF, 4 runs (14 to 20 atoms): 511 to 1,131 s each on 8 vCPUs (AMD EPYC).", "search for a reaction's path, with the learned potential OrbMol-v2 (34 atoms): 4,082 s on 16 vCPUs (Intel Xeon).", "ωB97X-D3(BJ) saddle search and vibrations, and single points in four functionals, in PySCF, 2 runs (34 atoms): 3,754 to 4,496 s each on 32 vCPUs (Intel Xeon).", "ωB97X-D3(BJ) relaxation of a complex, its vibrations, and single points in four functionals, in PySCF, 2 runs (34 atoms): 4,541 to 5,218 s each on 32 vCPUs (AMD EPYC).", "CCSD(T) in a triple-zeta basis, and MP2 in that and a quadruple-zeta one, in PySCF, 3 runs (14 to 20 atoms): 1,530 to 2,099 s each on 16 vCPUs (AMD EPYC, Intel Xeon).", "CCSD(T) in a triple-zeta basis, and MP2 in that and a quadruple-zeta one, in PySCF (18 atoms): 2,450 s on 32 vCPUs (AMD EPYC)."]}